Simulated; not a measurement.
{"material": "Pnma LaYO₃(001) on P6₃22 SrTa₄O₁₁(10-12)", "family": "junctions of semiconductors and insulators", "design": {"substrate": "SrTa4O11", "film": "LaYO3", "fit": 1}, "method": "One abrupt interface between two stoichiometric slabs in vacuum, at 0 K, with the film strained to the substrate. Indices are on the axes of each space group's standard setting. Each crystal was relaxed beforehand in r²SCAN+rVV10 in VASP. The learned potential PET-MAD ranked its faces and endings, and with D3 chose the arrangement, and but for magnetic metals and some other magnets set the film's thinning and inner displacements and each slab's far face, which DFT holds as they are. r²SCAN+rVV10 in our DFT code (PAW, 480 eV, dipole correction) relaxed up to 6 Å on each side of the interface, and the same atoms of each slab alone, for up to three pairs of endings. The values are those of the pair whose joined cell has the lowest energy in that DFT, once their unlike far faces are allowed for. The joined cells have the same atoms, and what one far face costs more than another is taken from single points of the same method, on slabs as wide as one repeat of the ending, which have those far faces, as the potential relaxed them, under the same top. Band edges are those of the unstrained bulk crystals in HSE06, plus any spin–orbit shift, lined up by the atoms' potentials in each slab's middle, and followed to the interface along any field there. The spin–orbit shifts of SrTa₄O₁₁ and LaYO₃ are from r²SCAN in VASP.", "check_against_measurements": {"summary": "The valence offsets were compared with published measurements on 103 pairs, whatever face was measured, and the conduction offsets on 40, many of them derived from measured gaps. They were 0.91 and 0.93 eV off (root mean square). Half of the valence offsets were within 0.38 eV, but 19 missed by over 1 eV, and the worst by 3.9 eV. Sorted afterwards, those with a face that is said to be made neutral by a partly filled plane, or with a warning of a field, did no better than predicting no change, and those with a gap of over 6 eV were about 1.2 eV off. The work and the dipole are unchecked. About a fifth of the library was added after this comparison: most of its magnets, ordered alloys and semimetals, every crystal of over 24 atoms, and those with Pr, Nd or a noble gas.", "properties": {"valence offset": {"bar": "missed, with a mean error in a change of 0.92 eV, against a bar of 0.35 and 1.76 for predicting no change", "least_change_taken_as_resolved": "0.95 eV"}, "conduction offset": {"bar": "missed, with a mean error in a change of 0.70 eV, against a bar of 0.35 and 1.42 for predicting no change", "least_change_taken_as_resolved": "0.95 eV"}}}, "warnings": ["Only those faces of SrTa₄O₁₁ that have small cells were tried, so it may have one of lower energy.", "Nothing tests how far the two crystals would react in time, or whether this interface could be grown. Other faces, endings or oxygen contents can give very different values."], "caution": "Some of these results are doubtful; see the notes after them.", "substrate": {"formula": "SrTa4O11", "space_group": "P6_322", "lattice_lengths_A": [6.243, 6.243, 12.349], "face": "(10-12)", "cells_in_the_ending": 1, "outer_planes_before_relaxing": "Ta₂O₂, O₃ at 0.5 Å, O₃ at 0.6 Å, SrTaO at 1.0 Å", "on_the_relaxed_bare_face": "each element's outermost atom lies at a depth of 0.0 Å for O, 0.9 Å for Ta and 1.0 Å for Sr", "hse06_gap_eV": 4.9, "r2scan_rvv10_gap_without_spin_orbit_coupling_eV": 4.09, "spin_orbit_coupling_included": true, "bare_ionisation_energy_eV": 7.74, "bare_electron_affinity_eV": 2.84}, "film": {"formula": "LaYO3", "space_group": "Pnma", "lattice_lengths_A": [6.075, 8.487, 5.868], "face": "(001)", "cells_in_the_ending": 1, "outer_planes_before_relaxing": "O₂, O at 0.4 Å, La₂Y₂ at 1.1 Å, O at 1.9 Å", "on_the_relaxed_bare_face": "each element's outermost atom lies at a depth of 0.0 Å for O, 0.5 Å for La and 0.8 Å for Y", "note": "The lattice lengths are the unstrained crystal's, and the bare levels the strained film's.", "hse06_gap_eV": 6.29, "r2scan_rvv10_gap_without_spin_orbit_coupling_eV": 4.99, "spin_orbit_coupling_included": true, "bare_ionisation_energy_eV": 6.16, "bare_electron_affinity_eV": -0.14}, "fit": "2 cells of LaYO₃(001) on 1 of SrTa₄O₁₁(10-12), with [100] along [1-210], in 102.5 Å² and 300 atoms; the film is strained by +2.8% and −3.3% in the plane and +0.2% along its normal", "values": {"valence_offset_eV": 0.06, "conduction_offset_eV": 1.45, "work_of_separation_J_per_m2": 2.07, "shortest_distance_across_A": 1.96, "interface_dipole_eV": -1.53, "alignment": "between types I and II, as the two valence edges are nearly level"}, "standard_errors": {}, "definitions": {"valence_offset_eV": "The film's valence edge less the substrate's.", "conduction_offset_eV": "The film's conduction edge less the substrate's.", "work_of_separation_J_per_m2": "The energy to part the interface into two relaxed slabs, with the film still strained.", "shortest_distance_across_A": "The shortest distance between an atom of the substrate and one of the film.", "interface_dipole_eV": "How far joining raises the film's levels against the substrate's, from where a common vacuum level puts them."}, "search": ["the learned potential PET-MAD, with D3's dispersion, relaxed 32 placings of 2 pairs of endings, and has a work of separation of 2.09 J/m² for this one", "SrTa₄O₁₁ ends, before relaxing and in one cell of its face, in Ta₂O₂, O₃ at 0.5 Å, O₃ at 0.6 Å, SrTaO at 1.0 Å", "LaYO₃ ends, before relaxing and in one cell of its face, in O₂, O at 0.4 Å, La₂Y₂ at 1.1 Å, O at 1.9 Å"], "other_endings": null, "bonding": "shortest distance across 1.96 Å (O–Ta, the film's atom first); contacts within 1.17 times their covalent radii and 0.7 Å of both atoms' shortest: O–Ta 4.9 per nm² at 1.96–2.09 Å, Y–O 6.8 per nm² at 2.33–2.98 Å, La–O 4.9 per nm² at 2.49–2.83 Å", "structure": {"cell_A": [[6.243, 0.0, 0.0], [0.0, 16.414, 0.0], [0.0, 0.0, 53.76]], "symbols": "O O Ta Ta O O O O O O Sr Ta O O Ta Ta O O O O Sr Ta O O O O O O Ta Ta O O O O Ta Ta O O O O O O Sr Ta O O Ta Ta O O O O Sr Ta O O O O O O Ta Ta O O O O Ta Ta O O O O O O Sr Ta O O Ta Ta O O O O Sr Ta O O O O O O Ta Ta O O O O Ta Ta O O O O O O Sr Ta O O Ta Ta O O O O Sr Ta O O O O O O Ta Ta O O O O Ta Ta O O O O O O Sr Ta O O Ta Ta O O O O Sr Ta O O O O O O Ta Ta O O O O O La Y Y La O O O O O O La Y Y La O O O O O O La Y Y La O O O O O O La Y Y La O O O O O O La Y Y La O O O O O O La Y Y La O O O O O O La Y Y La O O O O O O La Y Y La O O O O O O La Y Y La O O O O O O La Y Y La O O O O O O La Y Y La O O O O O O La Y Y La O O O O O O La Y Y La O O O O O O La Y Y La O O O", "substrate_atoms": 160, "positions_from_the_learned_potential_A": [[3.48, 1.71, 7.04], [1.03, 11.88, 7.1], [5.02, 1.0, 7.74], [4.05, 9.01, 7.7], [1.61, 6.62, 7.31], [5.71, 9.68, 7.22], [2.03, 14.91, 7.52], [2.36, 3.91, 7.5], [2.35, 9.58, 7.21], [0.56, 1.55, 7.27], [6.18, 13.76, 7.92], [2.9, 5.62, 8.04], [4.24, 7.16, 7.79], [4.69, 15.64, 8.04], [1.99, 2.21, 8.4], [0.98, 10.57, 8.27], [5.01, 1.68, 9.38], [4.03, 9.75, 9.32], [4.74, 4.76, 8.74], [3.97, 13.29, 9.06], [0.04, 6.83, 9.23], [2.9, 14.95, 9.07], [0.76, 3.15, 9.61], [2.2, 11.39, 9.65], [2.4, 0.55, 9.32], [2.2, 5.76, 9.76], [6.0, 11.71, 9.47], [1.38, 14.05, 9.9], [4.13, 11.64, 10.15], [5.05, 3.55, 10.16], [0.55, 9.14, 10.0], [3.09, 3.08, 10.06], [0.0, 4.9, 11.02], [3.66, 15.1, 11.13], [1.98, 4.39, 11.22], [1.06, 12.63, 11.21], [4.73, 10.39, 11.53], [3.09, 12.42, 11.63], [5.22, 2.35, 11.73], [5.61, 7.36, 11.62], [5.46, 13.04, 11.59], [3.9, 4.78, 11.6], [3.14, 0.95, 11.87], [0.03, 9.23, 11.87], [0.96, 10.96, 12.15], [1.58, 2.97, 12.4], [5.36, 5.73, 12.65], [4.01, 13.94, 12.65], [1.58, 5.73, 12.65], [1.54, 13.94, 12.65], [1.58, 8.48, 12.9], [0.96, 0.5, 13.15], [3.12, 10.43, 13.33], [0.0, 2.22, 13.33], [3.89, 6.61, 13.65], [5.47, 14.81, 13.65], [5.63, 4.07, 13.65], [5.28, 9.19, 13.7], [3.12, 15.44, 13.72], [4.67, 1.2, 13.96], [1.12, 15.21, 14.11], [2.0, 7.0, 14.11], [3.74, 12.72, 14.16], [6.24, 6.59, 14.29], [3.12, 8.42, 15.08], [0.62, 2.3, 15.21], [5.13, 8.02, 15.26], [4.24, 16.22, 15.26], [1.54, 13.82, 15.41], [0.0, 15.99, 15.64], [2.16, 5.83, 15.67], [2.35, 0.2, 15.72], [0.77, 8.41, 15.72], [2.5, 10.95, 15.71], [6.24, 4.59, 16.04], [3.12, 12.8, 16.04], [4.08, 14.52, 16.22], [4.7, 6.54, 16.47], [2.23, 9.29, 16.72], [0.89, 1.08, 16.72], [4.7, 9.29, 16.72], [4.66, 1.08, 16.72], [4.7, 12.04, 16.97], [4.08, 4.06, 17.22], [0.0, 13.99, 17.4], [3.12, 5.78, 17.4], [0.77, 10.17, 17.72], [2.35, 1.96, 17.72], [2.5, 7.63, 17.72], [2.16, 12.75, 17.77], [6.24, 2.59, 17.79], [1.54, 4.76, 18.02], [4.24, 2.36, 18.17], [5.13, 10.57, 18.17], [0.62, 16.28, 18.23], [3.12, 10.16, 18.36], [0.0, 11.99, 19.15], [3.74, 5.86, 19.28], [2.0, 11.58, 19.33], [1.12, 3.37, 19.33], [4.67, 0.97, 19.48], [3.12, 3.14, 19.71], [5.28, 9.39, 19.73], [5.63, 14.51, 19.78], [5.47, 3.77, 19.78], [3.89, 11.97, 19.78], [3.12, 8.15, 20.11], [6.24, 16.36, 20.11], [0.96, 1.67, 20.28], [1.58, 10.1, 20.54], [5.36, 12.85, 20.79], [4.01, 4.65, 20.79], [1.58, 12.85, 20.79], [1.54, 4.65, 20.79], [1.58, 15.61, 21.03], [0.97, 7.62, 21.26], [3.12, 1.2, 21.47], [0.03, 9.35, 21.5], [3.9, 13.73, 21.88], [5.48, 5.54, 21.77], [5.65, 11.22, 21.81], [5.25, 16.3, 21.82], [3.11, 6.18, 21.89], [4.68, 8.33, 22.09], [1.09, 5.93, 22.17], [1.96, 14.15, 22.23], [3.69, 3.48, 22.27], [6.24, 13.7, 22.45], [3.03, 15.55, 23.21], [0.69, 9.4, 23.32], [5.05, 15.12, 23.33], [4.25, 6.97, 23.4], [1.54, 4.55, 23.51], [0.08, 6.7, 23.79], [2.13, 13.13, 23.96], [2.42, 1.73, 23.85], [2.51, 7.51, 24.0], [0.66, 15.63, 23.86], [0.09, 11.67, 24.18], [3.08, 3.6, 24.24], [4.12, 5.27, 24.35], [4.85, 13.76, 24.78], [2.13, 0.12, 24.85], [0.9, 8.17, 24.99], [4.49, 16.4, 24.72], [4.89, 8.25, 24.82], [4.81, 2.73, 24.72], [3.91, 11.29, 25.16], [0.05, 4.64, 25.36], [3.16, 13.09, 25.6], [0.64, 1.0, 25.76], [2.56, 8.94, 26.23], [2.25, 14.93, 26.08], [2.3, 3.66, 25.96], [0.18, 9.79, 25.87], [1.77, 12.28, 26.65], [4.36, 9.6, 26.14], [5.0, 1.32, 26.01], [0.83, 6.92, 26.46], [3.09, 1.01, 26.51], [0.76, 3.73, 46.72], [0.76, 7.48, 46.71], [2.56, 1.5, 46.52], [5.9, 5.6, 46.01], [2.81, 7.69, 45.88], [2.81, 3.52, 45.88], [0.04, 1.5, 46.24], [3.52, 5.6, 45.71], [4.9, 2.97, 44.85], [4.9, 0.03, 44.85], [2.03, 3.24, 43.92], [2.03, 16.18, 43.91], [0.34, 5.6, 43.81], [3.47, 1.5, 43.12], [6.19, 7.68, 43.06], [6.19, 3.53, 43.06], [2.72, 5.61, 42.91], [5.83, 1.5, 42.23], [4.3, 4.11, 41.91], [4.3, 7.1, 41.91], [1.18, 4.11, 41.2], [1.18, 7.1, 41.2], [2.71, 1.5, 40.88], [5.89, 5.61, 40.16], [3.1, 7.66, 40.08], [3.1, 3.55, 40.09], [0.32, 1.5, 40.01], [3.5, 5.61, 39.29], [5.03, 3.0, 38.97], [5.02, 0.0, 38.97], [1.91, 3.0, 38.26], [1.9, 0.01, 38.26], [0.38, 5.61, 37.94], [3.44, 1.5, 37.22], [6.22, 7.66, 37.15], [6.22, 3.55, 37.14], [2.77, 5.6, 37.07], [5.83, 1.5, 36.35], [4.3, 4.11, 36.03], [4.3, 7.1, 36.03], [1.18, 4.11, 35.32], [1.18, 7.1, 35.32], [2.71, 1.5, 35.0], [5.89, 5.61, 34.28], [3.1, 7.66, 34.2], [3.1, 3.55, 34.2], [0.32, 1.5, 34.12], [3.5, 5.61, 33.41], [5.03, 3.0, 33.09], [5.02, 0.0, 33.09], [1.9, 2.98, 32.38], [1.91, 16.31, 32.33], [0.39, 5.61, 32.03], [3.48, 1.46, 31.35], [6.22, 7.69, 31.32], [0.0, 3.57, 31.26], [2.84, 5.57, 31.11], [5.92, 1.47, 30.59], [4.36, 4.07, 30.08], [4.33, 7.06, 30.13], [1.24, 3.99, 29.31], [1.19, 7.19, 29.49], [2.89, 1.48, 29.15], [5.81, 5.78, 28.58], [2.87, 7.51, 28.05], [3.21, 3.52, 28.09], [0.64, 1.48, 28.54], [3.75, 5.59, 27.69], [5.26, 2.81, 27.32], [5.36, 16.34, 27.51], [0.76, 11.94, 46.72], [0.76, 15.68, 46.71], [2.56, 9.71, 46.52], [5.9, 13.81, 46.01], [2.81, 15.9, 45.88], [2.81, 11.73, 45.88], [0.04, 9.71, 46.24], [3.52, 13.81, 45.71], [4.9, 11.18, 44.85], [4.9, 8.24, 44.85], [2.03, 11.45, 43.92], [2.03, 7.97, 43.91], [0.34, 13.81, 43.81], [3.47, 9.71, 43.12], [6.19, 15.88, 43.06], [6.19, 11.74, 43.06], [2.72, 13.81, 42.91], [5.83, 9.71, 42.23], [4.3, 12.32, 41.91], [4.3, 15.31, 41.91], [1.18, 12.32, 41.2], [1.18, 15.31, 41.2], [2.71, 9.71, 40.88], [5.89, 13.81, 40.16], [3.1, 15.86, 40.08], [3.1, 11.76, 40.09], [0.32, 9.71, 40.01], [3.5, 13.81, 39.29], [5.03, 11.21, 38.97], [5.02, 8.21, 38.97], [1.91, 11.21, 38.26], [1.9, 8.21, 38.26], [0.38, 13.81, 37.94], [3.44, 9.71, 37.22], [6.22, 15.86, 37.15], [6.22, 11.76, 37.14], [2.77, 13.81, 37.07], [5.83, 9.71, 36.35], [4.3, 12.32, 36.03], [4.3, 15.31, 36.03], [1.18, 12.32, 35.32], [1.18, 15.31, 35.32], [2.71, 9.71, 35.0], [5.89, 13.81, 34.28], [3.1, 15.86, 34.2], [3.1, 11.76, 34.2], [0.32, 9.71, 34.12], [3.5, 13.81, 33.41], [5.03, 11.21, 33.09], [5.02, 8.21, 33.09], [1.82, 11.22, 32.41], [1.87, 8.23, 32.43], [0.34, 13.83, 32.07], [3.4, 9.72, 31.35], [6.16, 15.78, 31.2], [6.15, 11.82, 31.24], [2.7, 13.9, 31.26], [5.8, 9.74, 30.55], [4.03, 12.15, 30.46], [4.17, 15.43, 30.24], [1.02, 12.39, 29.34], [1.25, 15.4, 29.2], [2.62, 9.72, 29.14], [0.2, 13.94, 27.65], [3.34, 15.81, 28.19], [3.11, 11.81, 28.56], [0.39, 9.75, 28.39], [4.03, 13.62, 27.44], [4.82, 10.93, 27.53], [4.84, 8.35, 27.57]], "relaxed_positions_A": [[3.48, 1.71, 7.04], [1.03, 11.88, 7.1], [5.02, 1.0, 7.74], [4.05, 9.01, 7.7], [1.61, 6.62, 7.31], [5.71, 9.68, 7.22], [2.03, 14.91, 7.52], [2.36, 3.91, 7.5], [2.35, 9.58, 7.21], [0.56, 1.55, 7.27], [6.18, 13.76, 7.92], [2.9, 5.62, 8.04], [4.24, 7.16, 7.79], [4.69, 15.64, 8.04], [1.99, 2.21, 8.4], [0.98, 10.57, 8.27], [5.01, 1.68, 9.38], [4.03, 9.75, 9.32], [4.74, 4.76, 8.74], [3.97, 13.29, 9.06], [0.04, 6.83, 9.23], [2.9, 14.95, 9.07], [0.76, 3.15, 9.61], [2.2, 11.39, 9.65], [2.4, 0.55, 9.32], [2.2, 5.76, 9.76], [6.0, 11.71, 9.47], [1.38, 14.05, 9.9], [4.13, 11.64, 10.15], [5.05, 3.55, 10.16], [0.55, 9.14, 10.0], [3.09, 3.08, 10.06], [0.0, 4.9, 11.02], [3.66, 15.1, 11.13], [1.98, 4.39, 11.22], [1.06, 12.63, 11.21], [4.73, 10.39, 11.53], [3.09, 12.42, 11.63], [5.22, 2.35, 11.73], [5.61, 7.36, 11.62], [5.46, 13.04, 11.59], [3.9, 4.78, 11.6], [3.14, 0.95, 11.87], [0.03, 9.23, 11.87], [0.96, 10.96, 12.15], [1.58, 2.97, 12.4], [5.36, 5.73, 12.65], [4.01, 13.94, 12.65], [1.58, 5.73, 12.65], [1.54, 13.94, 12.65], [1.58, 8.48, 12.9], [0.96, 0.5, 13.15], [3.12, 10.43, 13.33], [0.0, 2.22, 13.33], [3.89, 6.61, 13.65], [5.47, 14.81, 13.65], [5.63, 4.07, 13.65], [5.28, 9.19, 13.7], [3.12, 15.44, 13.72], [4.67, 1.2, 13.96], [1.12, 15.21, 14.11], [2.0, 7.0, 14.11], [3.74, 12.72, 14.16], [6.24, 6.59, 14.29], [3.12, 8.42, 15.08], [0.62, 2.3, 15.21], [5.13, 8.02, 15.26], [4.24, 16.22, 15.26], [1.54, 13.82, 15.41], [0.0, 15.99, 15.64], [2.16, 5.83, 15.67], [2.35, 0.2, 15.72], [0.77, 8.41, 15.72], [2.5, 10.95, 15.71], [6.24, 4.59, 16.04], [3.12, 12.8, 16.04], [4.08, 14.52, 16.22], [4.7, 6.54, 16.47], [2.23, 9.29, 16.72], [0.89, 1.08, 16.72], [4.7, 9.29, 16.72], [4.66, 1.08, 16.72], [4.7, 12.04, 16.97], [4.08, 4.06, 17.22], [0.0, 13.99, 17.4], [3.12, 5.78, 17.4], [0.77, 10.17, 17.72], [2.35, 1.96, 17.72], [2.5, 7.63, 17.72], [2.16, 12.75, 17.77], [6.24, 2.59, 17.79], [1.54, 4.76, 18.02], [4.24, 2.36, 18.17], [5.13, 10.57, 18.17], [0.62, 16.28, 18.23], [3.12, 10.16, 18.36], [0.0, 11.99, 19.15], [3.74, 5.86, 19.28], [2.0, 11.58, 19.33], [1.12, 3.37, 19.33], [4.67, 0.97, 19.48], [3.12, 3.14, 19.71], [5.28, 9.39, 19.73], [5.63, 14.51, 19.78], [5.47, 3.77, 19.78], [3.89, 11.97, 19.78], [3.12, 8.15, 20.11], [6.24, 16.36, 20.11], [0.96, 1.67, 20.28], [1.58, 10.1, 20.54], [5.36, 12.85, 20.79], [4.01, 4.65, 20.79], [1.58, 12.85, 20.79], [1.54, 4.65, 20.79], [1.58, 15.61, 21.03], [0.97, 7.62, 21.25], [3.12, 1.2, 21.48], [0.03, 9.35, 21.51], [3.9, 13.74, 21.87], [5.48, 5.55, 21.77], [5.64, 11.22, 21.81], [5.25, 16.3, 21.81], [3.11, 6.18, 21.89], [4.69, 8.34, 22.09], [1.1, 5.93, 22.18], [1.96, 14.15, 22.25], [3.7, 3.48, 22.26], [6.25, 13.7, 22.44], [3.03, 15.56, 23.2], [0.7, 9.4, 23.33], [5.05, 15.11, 23.33], [4.26, 6.96, 23.4], [1.54, 4.54, 23.5], [0.08, 6.7, 23.79], [2.13, 13.12, 23.95], [2.41, 1.73, 23.84], [2.5, 7.49, 23.99], [0.67, 15.62, 23.84], [0.08, 11.67, 24.19], [3.08, 3.58, 24.23], [4.12, 5.27, 24.34], [4.84, 13.75, 24.76], [2.13, 0.12, 24.85], [0.91, 8.16, 25.0], [4.49, 16.41, 24.7], [4.9, 8.24, 24.82], [4.81, 2.72, 24.71], [3.9, 11.29, 25.18], [0.05, 4.62, 25.36], [3.15, 13.08, 25.6], [0.64, 0.99, 25.75], [2.55, 8.93, 26.22], [2.25, 14.93, 26.06], [2.32, 3.66, 25.96], [0.17, 9.78, 25.87], [1.75, 12.27, 26.64], [4.36, 9.59, 26.14], [5.0, 1.31, 26.01], [0.81, 6.91, 26.45], [3.09, 1.01, 26.51], [0.76, 3.73, 46.73], [0.76, 7.47, 46.73], [2.56, 1.49, 46.53], [5.9, 5.6, 46.02], [2.81, 7.68, 45.9], [2.81, 3.52, 45.9], [0.04, 1.5, 46.26], [3.52, 5.6, 45.72], [4.9, 2.97, 44.87], [4.9, 0.03, 44.86], [2.03, 3.23, 43.93], [2.03, 16.17, 43.93], [0.35, 5.6, 43.83], [3.48, 1.49, 43.13], [6.19, 7.67, 43.07], [6.19, 3.53, 43.07], [2.72, 5.6, 42.92], [5.83, 1.5, 42.24], [4.3, 4.1, 41.93], [4.3, 7.1, 41.93], [1.18, 4.1, 41.21], [1.18, 7.1, 41.21], [2.71, 1.5, 40.9], [5.89, 5.6, 40.18], [3.1, 7.65, 40.1], [3.1, 3.55, 40.1], [0.32, 1.5, 40.02], [3.5, 5.6, 39.3], [5.03, 3.0, 38.99], [5.02, -0.0, 38.98], [1.91, 3.0, 38.27], [1.9, 0.0, 38.27], [0.38, 5.6, 37.95], [3.44, 1.5, 37.24], [6.22, 7.65, 37.16], [6.22, 3.55, 37.16], [2.77, 5.6, 37.08], [5.83, 1.5, 36.36], [4.3, 4.1, 36.04], [4.3, 7.1, 36.04], [1.18, 4.1, 35.33], [1.18, 7.1, 35.33], [2.71, 1.5, 35.01], [5.89, 5.6, 34.3], [3.1, 7.65, 34.22], [3.1, 3.55, 34.22], [0.32, 1.5, 34.14], [3.5, 5.6, 33.42], [5.03, 3.0, 33.11], [5.02, -0.0, 33.1], [1.92, 3.0, 32.38], [1.91, 16.31, 32.34], [0.37, 5.6, 32.01], [3.48, 1.46, 31.36], [6.22, 7.69, 31.34], [0.0, 3.56, 31.28], [2.83, 5.57, 31.14], [5.93, 1.47, 30.6], [4.35, 4.05, 30.09], [4.32, 7.07, 30.13], [1.23, 3.98, 29.31], [1.19, 7.2, 29.49], [2.89, 1.46, 29.14], [5.81, 5.78, 28.59], [2.88, 7.51, 28.07], [3.22, 3.52, 28.1], [0.63, 1.48, 28.54], [3.74, 5.58, 27.69], [5.26, 2.81, 27.31], [5.35, 16.34, 27.5], [0.76, 11.93, 46.73], [0.76, 15.68, 46.73], [2.56, 9.7, 46.53], [5.9, 13.81, 46.02], [2.81, 15.89, 45.9], [2.81, 11.72, 45.9], [0.04, 9.7, 46.26], [3.52, 13.81, 45.72], [4.9, 11.18, 44.87], [4.9, 8.24, 44.86], [2.03, 11.44, 43.93], [2.03, 7.96, 43.93], [0.35, 13.81, 43.83], [3.48, 9.7, 43.13], [6.19, 15.88, 43.07], [6.19, 11.74, 43.07], [2.72, 13.81, 42.92], [5.83, 9.7, 42.24], [4.3, 12.31, 41.93], [4.3, 15.3, 41.93], [1.18, 12.31, 41.21], [1.18, 15.3, 41.21], [2.71, 9.7, 40.9], [5.89, 13.81, 40.18], [3.1, 15.86, 40.1], [3.1, 11.76, 40.1], [0.32, 9.7, 40.02], [3.5, 13.81, 39.3], [5.03, 11.2, 38.99], [5.02, 8.21, 38.98], [1.91, 11.21, 38.27], [1.9, 8.21, 38.27], [0.38, 13.81, 37.95], [3.44, 9.7, 37.24], [6.22, 15.86, 37.16], [6.22, 11.76, 37.16], [2.77, 13.81, 37.08], [5.83, 9.7, 36.36], [4.3, 12.31, 36.04], [4.3, 15.3, 36.04], [1.18, 12.31, 35.33], [1.18, 15.3, 35.33], [2.71, 9.7, 35.01], [5.89, 13.81, 34.3], [3.1, 15.86, 34.22], [3.1, 11.76, 34.22], [0.32, 9.7, 34.14], [3.5, 13.81, 33.42], [5.03, 11.2, 33.11], [5.02, 8.21, 33.1], [1.82, 11.22, 32.42], [1.88, 8.2, 32.43], [0.35, 13.82, 32.07], [3.4, 9.71, 31.35], [6.16, 15.78, 31.22], [6.15, 11.81, 31.26], [2.71, 13.9, 31.28], [5.81, 9.73, 30.55], [4.04, 12.14, 30.46], [4.18, 15.41, 30.23], [1.03, 12.38, 29.35], [1.25, 15.38, 29.21], [2.63, 9.71, 29.13], [0.19, 13.91, 27.68], [3.34, 15.81, 28.19], [3.11, 11.79, 28.57], [0.38, 9.75, 28.39], [4.02, 13.6, 27.43], [4.82, 10.93, 27.53], [4.83, 8.34, 27.57]], "largest_force_eV_per_A": 0.067}, "notes_on_the_results": {"warnings": ["Alone, the slab of SrTa₄O₁₁ has rearranged, moving an atom of O by 2.0 Å. Its bare levels are that slab's, and the work is measured against it.", "The comparison with measurements ranked the pairs of endings by their works of separation less the learned potential's costs of cutting their faces, and wasn't repeated with this ranking.", "The comparison with measurements had no search of the whole zone, and took every spin–orbit shift from r²SCAN, so it doesn't test how the edges of LaYO₃ are found here."], "why_null": "Values of other_endings that aren't known to be sound are left out."}, "run_times": ["structure search with the learned potential PET-MAD and D3 (300 atoms): 1,406 s on 16 vCPUs (AMD EPYC).", "r²SCAN+rVV10 potentials and edges of a bulk crystal in our DFT code, 2 runs (20 to 32 atoms): 8 to 9 s each on 16 vCPUs (AMD EPYC).", "HSE06 band edges of a bulk crystal in our DFT code, 2 runs (20 to 32 atoms): 24 to 29 s each on 60 vCPUs (AMD EPYC).", "r²SCAN+rVV10 relaxation of a slab in our DFT code, 2 runs (300 atoms): 717 to 1,142 s each on 60 vCPUs (AMD EPYC, Intel Xeon).", "r²SCAN+rVV10 single point of a slab in our DFT code, 2 runs (300 atoms): 276 to 344 s each on 60 vCPUs (AMD EPYC, Intel Xeon).", "r²SCAN+rVV10 relaxation of a slab in our DFT code, 3 runs (140 to 160 atoms): 211 to 636 s each on 16 vCPUs (AMD EPYC, Intel Xeon).", "r²SCAN+rVV10 single point of a slab in our DFT code, 3 runs (140 to 160 atoms): 131 to 353 s each on 16 vCPUs (AMD EPYC, Intel Xeon).", "r²SCAN+rVV10 single points of two or three slabs that differ in their far faces, for the ranking, in our DFT code (160 atoms): 220 s on 16 vCPUs (Intel Xeon).", "HSE06 band edges of SrTa₄O₁₁, at listed points and over the zone, in our DFT code (32 atoms): 130 s on 16 vCPUs (Intel Xeon).", "HSE06 band edges of LaYO₃, at listed points and over the zone, in our DFT code (20 atoms): 23 s on 16 vCPUs (AMD EPYC)."]}